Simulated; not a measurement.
{"formula": "Zr4TiTe8", "space_group": "C2/m", "property": "orbital make-up of the electronic states", "method": {"name": "r²SCAN+rVV10, with Löwdin's projections of the states", "program": "our DFT code", "known_error": "In our tests on 61 crystals, our DFT code and VASP agreed within 0.05 eV on a centre and 1 point on a share nine times in ten, but another choice of orbitals often changes a share by 10 to 60% of itself, and typically moves a centre by 0.1 eV, or by 0.3 for an early metal's d and 0.7 for a metal's p."}, "notes": ["Our DFT code projects the states on free atoms' orbitals, made orthogonal by Löwdin's method, and our own script averages over energy, so counts and shares are approximate.", "A shell's centre is the mean energy of the middle 80% of its filled states, over all its element's atoms, and its marks are the means around their 10% and 90% points. Its count includes its share of the bonds, so a formally empty shell has one too.", "Energies are from the Fermi level, and states are counted down to −17 eV. A shell may have gaps between its marks, so its centre is a mean and needn't be a level. Weight in a distant band can pull a mark far out, and the centre too.", "Densities of states are of both spins, and are converged to about 5%, except beside narrow peaks and in dips. Those at the Fermi level are averaged over about 0.1 eV, so beside a steep edge they take in its tail.", "The rest of the states lies in shells that aren't named, such as most elements' outer s, or in no orbital, as between the atoms. Most metals' empty p shells aren't projected on, so their neighbours' counts and shares take in part of that weight.", "These states are calculated without spin–orbit coupling, which would split Te 5p.", "The remaining notes are on the crystal's structure and ground state.", "r²SCAN+rVV10 can give a metal moments that are too large, or that the real one lacks, and can choose the wrong order."], "structure": {"cell": {"a": 13.293, "b": 7.99, "c": 9.576, "beta": 133.78}, "sites": [["Zr", "4g", 0, 0.2623, 0], ["Zr", "4i", 0.2511, 0, 0.5099], ["Ti", "2c", 0, 0, 0.5], ["Te", "4i", 0.0487, 0, 0.8366], ["Te", "4i", 0.4485, 0, 0.1686], ["Te", "8j", 0.2, 0.2558, 0.6701]], "relaxed_in": "r²SCAN+rVV10", "starting_structure": "a guess, made by putting other elements into another crystal's structure, and relaxing or resizing it with learned potentials"}, "values": {"filled_shells": {"Zr 4d": {"electrons_per_atom": 3.0, "centre_eV": -2.86, "lower_mark_eV": null, "upper_mark_eV": -0.4}, "Ti 3d": {"electrons_per_atom": 2.9, "centre_eV": -1.9, "lower_mark_eV": -5.2, "upper_mark_eV": -0.2}, "Te 5s": {"electrons_per_atom": 1.8, "centre_eV": -11.64, "lower_mark_eV": -12.3, "upper_mark_eV": -9.4}, "Te 5p": {"electrons_per_atom": 4.4, "centre_eV": -3.28, "lower_mark_eV": -5.0, "upper_mark_eV": -1.7}}, "states_at_the_fermi_level_per_eV_per_atom": 0.42, "mean_states_per_eV_per_atom_in_ranges_from_the_fermi_level": {"−1.5 to 0 eV": 0.33, "−0.3 to 0 eV": 0.5, "0 to 0.3 eV": 0.46, "0 to 1.5 eV": 0.72}, "shares_at_the_fermi_level_percent": {"Zr 4d": 58, "Ti 3d": 23, "Te 5p": 15, "Te 5s": 1, "the rest": 4}, "states_at_the_fermi_level_per_eV_per_atom_of_its_element": {"Zr 4d": 0.79, "Ti 3d": 1.26, "Te 5s": 0.005, "Te 5p": 0.1}}, "ground_state": {"method": "r²SCAN+rVV10", "program": "our DFT code", "energy_above_hull_meV_per_atom": 0, "magnetic_order": "antiferromagnetic"}, "notes_on_the_results": {"notes": ["Part of Zr 4d lies far down, among the s bands, which pull its lower mark down to −7.5 eV, so that isn't given as a value.", "Within 1.5 eV of the Fermi level the density of states, per eV and atom and averaged over about 0.1 eV, is highest (1.03) at the upper end of that range. Within 1.5 eV of the Fermi level it is lowest (0.11) at −0.85 eV."]}, "run_times": {"this_property": ["Our DFT code, r²SCAN+rVV10 single point with density of states, 3 runs (26 atoms, 500-point k-mesh for the density of states, spin-polarised): from 5.6 min (75 k-points) to 11 min (256 k-points) on 16 vCPUs (AMD EPYC), summing to 23 min."]}}